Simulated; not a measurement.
{"property": "energy of slip along a plane", "host": "TiO2", "host_structure": "rutile-type", "slip": "slip by [0 0 1] on (1 1 0)", "series": ["The slip by [0 0 1] on (1 1 0) in rutile-type crystals", "Slip in rutile-type TiO2"], "definition": "It's the generalised stacking-fault energy: the excess over the perfect crystal, for each unit of area, as the crystal above a plane slips on that below. Its highest value is the unstable fault energy, and isn't a dislocation's Peierls barrier. On the straight path the atoms and the cell relax only along the normal. Its second half mirrors its first. On the free path they also relax sideways, at right angles to the vector. No atom relaxes along the vector, and the plane keeps its smallest cell, so a lower route may exist. This slip was chosen for its wide gap and short vector, and needn't be one that the crystal uses. Where the plane has unlike gaps between its layers of atoms, the curve is for one of them, which the structure shows.", "method": "r²SCAN, with plane waves and PAW, in a leaning periodic cell of 42 atoms with no vacuum, and one slip plane in its 23 Å. The learned potential PET-MAD mapped 121 shifts, up to 1.0 Å to either side of the straight path, in each of 2 gaps between atomic planes, and chose the gap. Its lowest route gave the free path's starts. The plane waves faded out smoothly about a cutoff of 540 eV, with Gaussian smearing of 0.05 eV, and energies are taken to zero width. It was relaxed on 9×4×1 (generalised) k-points, and its energy is on 16×7×1 (generalised). The DFT code's search for lower electronic states ran on each final structure, and included magnetic ones. HSE06, PBEsol and LDA repeated the highest points as single points on r²SCAN's structures, at 510, 510 and 510 eV. The structures were scaled by 0.998 for PBEsol and 0.990 for LDA, which brings the pure host to that functional's own volume. HSE06 took the coarser mesh, and its energies add r²SCAN's change from that to the finer one. There is no spin–orbit coupling, and no vibration or temperature. Neighbours are listed out to 2.38 Å, or to 1.22 times the nearest one's distance if that is more.", "known_errors": "The energy of slip hasn't been checked against measurements. Cells half as long again moved six curves' tops by 0.3% on average. A search on a wider grid, with about four times the points, found no lower unbroken path for any of 20 curves drawn at random.", "geometry_r2SCAN": {"vector_in_the_printed_cells_ang": [-2.953, 0.0, 0.0], "its_length_ang": 2.953, "gap_between_the_atomic_planes_ang": 0.71}, "straight_path": {"highest_energy_mJ_per_m2": {"r2SCAN": 1334, "HSE06": 1271, "PBEsol": 1241, "LDA": 1506}, "agreement": "The methods agree on the sign. They span 265, or 20% of their mean size.", "its_share_of_the_vector": 0.5, "steepest_slope_r2SCAN_GPa": 18.78, "curve_r2SCAN": {"share_of_the_vector": [0.1, 0.2, 0.3, 0.4, 0.5], "energy_mJ_per_m2": [185, 669, 1124, 1295, 1334], "restoring_stress_GPa": [12.21, 18.78, 10.11, 2.9, 0.0], "expansion_along_the_normal_ang": [0.0, 0.06, 0.41, 0.76, 0.86], "gap_on_the_mesh_eV": [2.25, 2.15, 2.06, 2.02, 2.01], "shortest_distance_across_the_plane_ang": ["Ti–O 2.01", "O–Ti 2.18", "Ti–O 2.64", "O–O 2.92", "O–O 2.98"]}, "at_the_highest_point_r2SCAN": {"on_the_coarser_mesh_mJ_per_m2": 1334, "nearest_inequivalent_atoms": [{"element": "O", "height_ang": -4.0, "neighbours_ang": "1 Ti at 1.808, 2 Ti at 2.021", "bader_charge_e": -1.16}, {"element": "O", "height_ang": -3.3, "neighbours_ang": "1 Ti at 1.845, 2 Ti at 2.073", "bader_charge_e": -1.19}, {"element": "Ti", "height_ang": -2.19, "neighbours_ang": "1 O at 1.808, 4 O at 1.962", "bader_charge_e": 2.34}, {"element": "O", "height_ang": -1.95, "neighbours_ang": "2 Ti at 1.962, 1 Ti at 1.983", "bader_charge_e": -1.2}, {"element": "Ti", "height_ang": -1.84, "neighbours_ang": "2 O at 1.842, 2 O at 1.983, 2 O at 2.073", "bader_charge_e": 2.35}, {"element": "O", "height_ang": -0.74, "neighbours_ang": "2 Ti at 1.842", "bader_charge_e": -1.1}], "cell_ang": [[2.953, 0.0, 0.0], [0.0, 6.5, 0.0], [-1.477, -3.25, 23.611]], "atoms_ang": ["O 0.000 0.000 -0.144", "Ti 0.000 3.250 1.075", "Ti 1.477 0.000 1.182", "O 1.477 1.980 1.143", "O 1.477 4.520 1.143", "O 0.000 0.000 2.404", "O 0.000 3.250 3.138", "Ti 0.000 0.000 4.545", "Ti 1.477 3.250 4.307", "O 1.477 5.230 4.406", "O 1.477 1.270 4.406", "O 0.000 3.250 5.688", "O 0.000 0.000 6.390", "Ti 0.000 3.250 7.496", "Ti 1.477 0.000 7.845", "O 1.477 1.980 7.735", "O 1.477 4.520 7.735", "O 0.000 0.000 8.947", "O 1.477 3.250 10.430", "Ti 1.477 0.000 11.881", "Ti 0.000 3.250 11.532", "O 0.000 -1.270 11.642", "O 0.000 1.270 11.642", "O 1.477 3.250 12.987", "O 1.477 0.000 13.689", "Ti 1.477 3.250 14.832", "Ti 0.000 0.000 15.070", "O 0.000 1.980 14.971", "O 0.000 -1.980 14.971", "O 1.477 0.000 16.239", "O 1.477 3.250 16.973", "Ti 1.477 0.000 18.302", "Ti 0.000 3.250 18.195", "O 0.000 -1.270 18.234", "O 0.000 1.270 18.234", "O 1.477 3.250 19.521", "O 1.477 0.000 20.227", "Ti 1.477 3.250 21.494", "Ti 0.000 0.000 21.494", "O 0.000 1.980 21.494", "O 0.000 -1.980 21.494", "O 1.477 0.000 22.761"]}}, "free_path": {"highest_energy_mJ_per_m2": {"r2SCAN": 1223, "HSE06": 1116, "PBEsol": 1135, "LDA": 1427}, "agreement": "The methods agree on the sign. They span 311, or 25% of their mean size.", "its_share_of_the_vector": 0.5, "curve_r2SCAN": {"share_of_the_vector": [0.1, 0.2, 0.3, 0.4, 0.5, 0.6, 0.7, 0.8, 0.9], "energy_mJ_per_m2": [184, 663, 1065, 1194, 1223, 1194, 1065, 663, 184], "restoring_stress_GPa": [12.17, 18.04, 7.76, 2.14, 0.0, -2.14, -7.76, -18.04, -12.17], "expansion_along_the_normal_ang": [0.0, 0.08, 0.53, 0.87, 0.97, 0.87, 0.53, 0.08, 0.0], "move_to_the_side_ang": [0.0, 0.0, 0.0, -0.01, -0.02, -0.01, 0.0, 0.0, 0.0], "gap_on_the_mesh_eV": [2.25, 2.17, 2.13, 2.11, 2.1, 2.11, 2.13, 2.17, 2.25], "shortest_distance_across_the_plane_ang": ["O–Ti 2.02", "O–Ti 2.21", "Ti–O 2.76", "O–O 2.98", "O–O 3.04", "O–O 2.98", "Ti–O 2.76", "O–Ti 2.21", "O–Ti 2.02"]}, "at_the_highest_point_r2SCAN": {"on_the_coarser_mesh_mJ_per_m2": 1223, "nearest_inequivalent_atoms": [{"element": "O", "height_ang": -3.36, "neighbours_ang": "1 Ti at 1.847, 2 Ti at 2.077", "bader_charge_e": -1.19}, {"element": "Ti", "height_ang": -2.25, "neighbours_ang": "1 O at 1.809, 4 O at 1.942", "bader_charge_e": 2.34}, {"element": "O", "height_ang": -1.98, "neighbours_ang": "2 Ti at 1.943, 1 Ti at 2.019", "bader_charge_e": -1.2}, {"element": "O", "height_ang": -1.98, "neighbours_ang": "2 Ti at 1.942, 1 Ti at 2.020", "bader_charge_e": -1.2}, {"element": "Ti", "height_ang": -1.9, "neighbours_ang": "2 O at 1.835, 2 O at 2.019, 2 O at 2.077", "bader_charge_e": 2.34}, {"element": "O", "height_ang": -0.81, "neighbours_ang": "2 Ti at 1.835", "bader_charge_e": -1.08}], "cell_ang": [[2.953, 0.0, 0.0], [0.0, 6.5, 0.0], [-1.477, -3.232, 23.721]], "atoms_ang": ["O 0.000 -0.009 -0.199", "Ti 0.000 3.241 1.019", "Ti 1.477 -0.009 1.125", "O 1.477 1.986 1.087", "O 1.477 4.496 1.087", "O 0.000 -0.009 2.349", "O 0.000 3.241 3.076", "Ti 0.000 -0.008 4.484", "Ti 1.477 3.242 4.248", "O 1.477 5.200 4.353", "O 1.477 1.281 4.353", "O 0.000 3.240 5.625", "O 0.000 -0.008 6.331", "Ti 0.000 3.242 7.435", "Ti 1.477 -0.009 7.791", "O 1.477 2.009 7.709", "O 1.477 4.474 7.707", "O 0.000 -0.009 8.881", "O 1.477 3.258 10.492", "Ti 1.477 0.009 11.939", "Ti 0.000 3.260 11.582", "O 0.000 -1.225 11.666", "O 0.000 1.240 11.664", "O 1.477 3.258 13.043", "O 1.477 0.010 13.748", "Ti 1.477 3.263 14.890", "Ti 0.000 0.014 15.126", "O 0.000 1.968 15.021", "O 0.000 -1.950 15.020", "O 1.477 0.009 16.298", "O 1.477 3.259 17.024", "Ti 1.477 0.009 18.354", "Ti 0.000 3.259 18.249", "O 0.000 -1.247 18.286", "O 0.000 1.264 18.287", "O 1.477 3.259 19.573", "O 1.477 0.008 20.280", "Ti 1.477 3.259 21.547", "Ti 0.000 0.009 21.547", "O 0.000 1.974 21.547", "O 0.000 -1.956 21.547", "O 1.477 0.009 22.814"]}}, "perfect_crystal_r2SCAN": {"space_group": "P4_2/mnm (136)", "unstrained_cell_to_which_the_indices_refer": {"a_ang": 4.596, "b_ang": 4.596, "c_ang": 2.953, "alpha": 90.0, "beta": 90.0, "gamma": 90.0}, "bulk_modulus_at_fixed_shape_and_sites_GPa": 252, "unstrained_gap_eV": 2.22, "atoms": [{"element": "O", "neighbours_ang": "2 Ti at 1.947, 1 Ti at 1.980", "bader_charge_e": -1.19}, {"element": "Ti", "neighbours_ang": "4 O at 1.947, 2 O at 1.980", "bader_charge_e": 2.38}]}, "run_times": ["r²SCAN relaxation of the perfect crystal, in the DFT code (6 atoms): 18 s on 8 vCPUs (AMD EPYC).", "a search of paths of slip on the learned potential PET-MAD (24 atoms): 127 s on 16 vCPUs (AMD EPYC).", "r²SCAN single points of the perfect crystal, in the DFT code (42 atoms): 153 s on 8 vCPUs (AMD EPYC).", "r²SCAN relaxations and single points along a slip, in the DFT code, 14 runs (42 atoms): 157 to 938 s each on 16 vCPUs (AMD EPYC, Intel Xeon).", "HSE06 single points on r²SCAN's structures, in the DFT code (42 atoms): 914 s on 16 vCPUs (AMD EPYC).", "PBEsol search for the perfect crystal's volume, in the DFT code (6 atoms): 9 s on 8 vCPUs (Intel Xeon).", "PBEsol single points on r²SCAN's structures, in the DFT code (42 atoms): 258 s on 16 vCPUs (Intel Xeon).", "LDA search for the perfect crystal's volume, in the DFT code (6 atoms): 8 s on 8 vCPUs (Intel Xeon).", "LDA single points on r²SCAN's structures, in the DFT code (42 atoms): 677 s on 16 vCPUs (Intel Xeon)."]}